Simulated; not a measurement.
{"formula": "LiAgF5", "space_group": "I-4", "property": "plasma frequency and Fermi velocity", "method": {"name": "r²SCAN", "program": "The DFT code and BoltzTraP2 26.3.1", "known_error": "In our tests on 28 metals, its plasma frequencies missed the measured ones by 13% in the median and were mostly too high, most of all in the magnets Fe and FeSn, at 1.7 and 2.6 times the measured."}, "notes": ["BoltzTraP2 interpolated the bands from 1566 irreducible k-points. The sums over the Fermi surface are at 300 K, without spin–orbit coupling. The plasma frequency is Drude's, unscreened. All electrons are taken to have one mean free path λ, which isn't calculated. Correlations that make electrons heavier are left out."], "caution": "Some of these results are doubtful; see the notes after them.", "structure": {"cell": {"a": 6.558, "c": 4.134}, "sites": [["Li", "2a", 0, 0, 0], ["Ag", "2c", 0, 0.5, 0.25], ["F", "2d", 0, 0.5, 0.75], ["F", "8g", 0.0843, 0.221, 0.2557]], "relaxed_in": "r²SCAN", "starting_structure": "a guess, made by putting other elements into another crystal's structure, and relaxing or resizing it with learned potentials"}, "values": {"plasma_frequency_eV": 3.07, "rms_fermi_velocity_1e5_m_per_s": 8.02, "resistivity_times_mean_free_path_1e-16_ohm_m2": 41.6, "lowest_plasma_frequency_eV": 0.06, "highest_plasma_frequency_eV": 5.32, "resistivity_times_mean_free_path_along_best_axis_1e-16_ohm_m2": 13.9, "resistivity_times_mean_free_path_along_worst_axis_1e-16_ohm_m2": null}, "ground_state": {"method": "r²SCAN", "program": "dft", "energy_above_hull_meV_per_atom": 7, "magnetic_order": "none"}, "notes_on_the_results": {"notes": ["The plasma frequency is 0.06 eV in the ab plane and 5.32 along c, with a root mean square of 3.07. On their own k-mesh, these sums have 0.071 states per eV and atom at the Fermi level.", "The resistivity times λ is over 100000 × 10⁻¹⁶ Ω m² in the ab plane and 13.9 along c, with a harmonic mean of 41.6. A product of over 999 isn't given as a value, since it is only rough, and the k-mesh's noise can make it far too low.", "A plasma frequency under 0.2 eV may be mostly the k-mesh's noise.", "Its free electrons move almost only along one direction. Such a metal often opens a gap by a Peierls distortion, which needs a larger cell or less symmetry than the relaxation allows.", "The remaining notes are on the crystal's structure and ground state.", "The crystal's relaxation began in space group P1 with 7 atoms in the primitive cell, and ended within 0.03 Å of the higher symmetry of space group I-4.", "Learned potentials relaxed some other structures of this formula and put them higher, and DFT didn't calculate them, so one may still be lower.", "By the formula's charges, there are holes on its Ag or its anions, which r²SCAN may spread too far. So the real crystal may have moments or a gap, as most other salts with such holes do in our calculations."]}, "run_times": {"this_property": ["r²SCAN single point with band energies, 5 runs (7 atoms, 500 k-points): from 7 s (bands at 320 k-points) to 28 s (bands at 1,566 k-points) on 16 vCPUs, summing to 92 s.", "BoltzTraP2, band interpolation and Boltzmann transport, 3 runs (7 atoms, 1 band): from 2 s (242 irreducible k-points) to 9 s (1,566 irreducible k-points) on 4 vCPUs (AMD EPYC), summing to 14 s.", "Together these used 25 vCPU-minutes."]}}